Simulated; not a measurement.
{"formula": "Ta4Nb4Au", "space_group": "I4/mmm", "property": "Bader charges", "method": {"name": "r²SCAN, with Bader's analysis of the density", "program": "our DFT code", "known_error": "In our tests on over 100 crystals, our DFT code's and VASP's mean charges of an element differed by 0.01 e in the median, and by about 0.3 e at most, in perchlorates, where our DFT code's match a calculation with all the electrons."}, "notes": ["A Bader charge is not an oxidation state: in a salt it's usually smaller, and in an alloy it also counts how the atoms share the space.", "Our own script averages the atoms' charges, and gives any maximum of the density on a bond between two like atoms of a non-metal or metalloid to those atoms.", "Electrons between the atoms, as in an electride, count as an atom's unless the density has a maximum there.", "The values leave out spin–orbit coupling."], "values": {"mean_charges_e": {"Ta": 0.2, "Nb": 0.2, "Au": -1.6}, "mean_basin_volumes_Å3": {"Ta": 17.7, "Nb": 17.0, "Au": 22.4}}, "structure": {"cell": {"a": 9.701, "c": 3.421}, "sites": [["Ta", "8h", 0.3319, 0.3319, 0], ["Nb", "8i", 0.3315, 0, 0], ["Au", "2a", 0, 0, 0]], "relaxed_in": "r²SCAN", "starting_structure": "a guess, made by putting other elements into another crystal's structure, and relaxing or resizing it with learned potentials"}, "ground_state": {"method": "r²SCAN", "program": "our DFT code", "energy_above_hull_meV_per_atom": 3, "magnetic_order": "none"}, "run_times": {"this_property": ["Our DFT code, r²SCAN single point with Bader charges (9 atoms, 648 k-points): 41 s on 4 vCPUs (AMD EPYC)."]}}